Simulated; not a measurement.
{"series": "The (100) films of CoSi2 (fluorite) with both faces ending in Si, with N on the upper face", "what_changes": "the thickness", "about": "These values are gathered from the members' own records, and the series may have further members that aren't given here. A pair of members is compared in the methods that have both. The methods disagree on it if two put it in opposite orders, each by more than any stated margin, and it's otherwise too close to tell if one is within that margin. Signs are counted likewise. A percentage is null where the mean size is within the margin. Agreement between methods doesn't show that they're right.", "quantities": [{"quantity": "the ballistic conductance per area along [011], in 1/(fΩ m²)", "methods_and_checks": ["Plane-wave DFT in VASP, for perfect, free-standing cuts through the crystal, relaxed in r²SCAN, and scaled to each other method's lattice. The cover has one atom in each repeat of the bare film, or 7.1 per nm². It's perfectly ordered, so it changes the bands but scatters nothing. Its atoms lie 3.8 Å apart, in rows that are 3.8 Å apart and run at 0° to [011] and 45° to [001]. Sizes are nominal. The ballistic conductance counts the open channels at 300 K, and isn't a resistivity. It hasn't been checked against measurements."], "members": [{"member": "0.71 nm, of Co2NSi6", "r²SCAN": 0.51, "PBEsol": 0.551, "RPBE": 0.565}, {"member": "1.24 nm, of Co4NSi10", "r²SCAN": 0.571, "PBEsol": 0.567, "RPBE": 0.541}], "agreement": {"margin": 0.02, "all methods": {"on_each_member's_sign": {"agree": 2, "disagree": 0}, "on_each_pair's_order": {"agree": 0, "disagree": 1}}, "PBEsol against r²SCAN": {"on_each_member's_sign": {"agree": 2, "disagree": 0}, "on_each_pair's_order": {"agree": 0, "disagree": 0, "too_close_to_tell": 1}, "mean_difference": 0.0185, "mean_absolute_difference_as_percent_of_the_mean_size": 4.2, "mean_absolute_difference_in_changes_between_members_as_percent_of_their_mean_size": 73.8}, "RPBE against r²SCAN": {"on_each_member's_sign": {"agree": 2, "disagree": 0}, "on_each_pair's_order": {"agree": 0, "disagree": 1}, "mean_difference": 0.0125, "mean_absolute_difference_as_percent_of_the_mean_size": 7.9, "mean_absolute_difference_in_changes_between_members_as_percent_of_their_mean_size": 139.3}}}, {"quantity": "the ballistic conductance per area along [001], in 1/(fΩ m²)", "methods_and_checks": ["Plane-wave DFT in VASP, for perfect, free-standing cuts through the crystal, relaxed in r²SCAN, and scaled to each other method's lattice. The cover has one atom in each repeat of the bare film, or 7.1 per nm². It's perfectly ordered, so it changes the bands but scatters nothing. Its atoms lie 3.8 Å apart, in rows that are 3.8 Å apart and run at 0° to [011] and 45° to [001]. Sizes are nominal. The ballistic conductance counts the open channels at 300 K, and isn't a resistivity. It hasn't been checked against measurements."], "members": [{"member": "0.71 nm, of Co2NSi6", "r²SCAN": 0.556, "PBEsol": 0.585, "RPBE": 0.588}, {"member": "1.24 nm, of Co4NSi10", "r²SCAN": 0.61, "PBEsol": 0.61, "RPBE": 0.578}], "agreement": {"margin": 0.02, "all methods": {"on_each_member's_sign": {"agree": 2, "disagree": 0}, "on_each_pair's_order": {"agree": 0, "disagree": 0, "too_close_to_tell": 1}}, "PBEsol against r²SCAN": {"on_each_member's_sign": {"agree": 2, "disagree": 0}, "on_each_pair's_order": {"agree": 1, "disagree": 0}, "mean_difference": 0.0145, "mean_absolute_difference_as_percent_of_the_mean_size": 2.5, "mean_absolute_difference_in_changes_between_members_as_percent_of_their_mean_size": 53.7}, "RPBE against r²SCAN": {"on_each_member's_sign": {"agree": 2, "disagree": 0}, "on_each_pair's_order": {"agree": 0, "disagree": 0, "too_close_to_tell": 1}, "mean_difference": 0.0, "mean_absolute_difference_as_percent_of_the_mean_size": 5.5, "mean_absolute_difference_in_changes_between_members_as_percent_of_their_mean_size": 118.5}}}, {"quantity": "the adsorption energy over half a molecule, in eV", "methods_and_checks": ["Plane-wave DFT in VASP, for perfect, free-standing cuts through the crystal, relaxed in r²SCAN, and scaled to each other method's lattice. The cover has one atom in each repeat of the bare film, or 7.1 per nm². It's perfectly ordered, so it changes the bands but scatters nothing. Its atoms lie 3.8 Å apart, in rows that are 3.8 Å apart and run at 0° to [011] and 45° to [001]. Sizes are nominal. The ballistic conductance counts the open channels at 300 K, and isn't a resistivity. It hasn't been checked against measurements."], "members": [{"member": "0.71 nm, of Co2NSi6", "r²SCAN": -0.9, "PBEsol": -0.94, "RPBE": -0.42}, {"member": "1.24 nm, of Co4NSi10", "r²SCAN": -1.01, "PBEsol": -1.03, "RPBE": -0.53}], "agreement": {"margin": 0.03, "all methods": {"on_each_member's_sign": {"agree": 2, "disagree": 0}, "on_each_pair's_order": {"agree": 1, "disagree": 0}}, "PBEsol against r²SCAN": {"on_each_member's_sign": {"agree": 2, "disagree": 0}, "on_each_pair's_order": {"agree": 1, "disagree": 0}, "mean_difference": -0.03, "mean_absolute_difference_as_percent_of_the_mean_size": 3.1, "mean_absolute_difference_in_changes_between_members_as_percent_of_their_mean_size": 18.2}, "RPBE against r²SCAN": {"on_each_member's_sign": {"agree": 2, "disagree": 0}, "on_each_pair's_order": {"agree": 1, "disagree": 0}, "mean_difference": 0.48, "mean_absolute_difference_as_percent_of_the_mean_size": 50.3, "mean_absolute_difference_in_changes_between_members_as_percent_of_their_mean_size": 0.0}}}]}